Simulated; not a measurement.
{"material": "Pmn2₁ Cu₂CdGeS₄(110) on Fm-3m BaS(100)", "family": "junctions of semiconductors and insulators", "design": {"substrate": "BaS", "film": "Cu2CdGeS4", "fit": 1}, "method": "One abrupt interface between two stoichiometric slabs in vacuum, at 0 K, with the film strained to the substrate. Indices are on the axes of each space group's standard setting. Each crystal was relaxed beforehand in r²SCAN+rVV10 in VASP. The learned potential PET-MAD ranked its faces and endings, and with D3 chose the arrangement, and but for magnetic metals and some other magnets set the film's thinning and inner displacements and each slab's far face, which DFT holds as they are. r²SCAN+rVV10 in our DFT code (PAW, 480 eV, dipole correction) relaxed up to 6 Å on each side of the interface, and the same atoms of each slab alone, for up to three pairs of endings. The values are those of the pair with the highest work of separation less the cost of its two cuts, which is the potential's less what the bare slabs gain in DFT. Band edges are those of the unstrained bulk crystals in HSE06, plus any spin–orbit shift from r²SCAN in VASP, lined up by the atoms' potentials in each slab's middle, and followed to the interface along any field there.", "check_against_measurements": {"summary": "The valence offsets were compared with published measurements on 103 pairs, whatever face was measured, and the conduction offsets on 40, many of them derived from measured gaps. They were 0.91 and 0.93 eV off (root mean square). Half of the valence offsets were within 0.38 eV, but 19 missed by over 1 eV, and the worst by 3.9 eV. Sorted afterwards, those with a face that is said to be made neutral by a partly filled plane, or with a warning of a field, did no better than predicting no change, and those with a gap of over 6 eV were about 1.2 eV off. The work and the dipole are unchecked. About a fifth of the library was added after this comparison: most of its magnets, ordered alloys and semimetals, every crystal of over 24 atoms, and those with Pr, Nd or a noble gas.", "properties": {"valence offset": {"bar": "missed, with a mean error in a change of 0.92 eV, against a bar of 0.35 and 1.76 for predicting no change", "least_change_taken_as_resolved": "0.95 eV"}, "conduction offset": {"bar": "missed, with a mean error in a change of 0.70 eV, against a bar of 0.35 and 1.42 for predicting no change", "least_change_taken_as_resolved": "0.95 eV"}}}, "known_limit": "Our DFT code often warns that a k-mesh, which is shifted off Γ, lacks the crystal's symmetry. For 107 bulk crystals with that warning, the HSE06 gaps were within 0.1 eV of VASP's. Its effect on the slabs is untested.", "warnings": ["Nothing tests how far the two crystals would react in time, or whether this interface could be grown. Other faces, endings or oxygen contents can give very different values."], "substrate": {"formula": "BaS", "space_group": "Fm-3m", "lattice_lengths_A": [6.388, 6.388, 6.388], "face": "(100)", "cells_in_the_ending": 1, "outer_planes_before_relaxing": "BaS, BaS at 3.2 Å", "on_the_relaxed_bare_face": "each element's outermost atom lies at a depth of 0.0 Å for Ba and 0.0 Å for S", "hse06_gap_eV": 3.07, "r2scan_rvv10_gap_without_spin_orbit_coupling_eV": 2.5, "spin_orbit_coupling_included": true, "bare_ionisation_energy_eV": 4.92, "bare_electron_affinity_eV": 1.86}, "film": {"formula": "Cu2CdGeS4", "space_group": "Pmn2_1", "lattice_lengths_A": [7.665, 6.509, 6.278], "face": "(110)", "cells_in_the_ending": 1, "outer_planes_before_relaxing": "CdS, CuS at 0.4 Å, CuS at 1.3 Å, GeS at 1.7 Å", "on_the_relaxed_bare_face": "each element's outermost atom lies at a depth of 0.0 Å for S, 0.6 Å for Cd, 1.0 Å for Cu and 1.7 Å for Ge", "note": "The lattice lengths are the unstrained crystal's, and the bare levels the strained film's.", "hse06_gap_eV": 1.7, "r2scan_rvv10_gap_without_spin_orbit_coupling_eV": 0.82, "spin_orbit_coupling_included": true, "bare_ionisation_energy_eV": 5.46, "bare_electron_affinity_eV": 3.77}, "fit": "2 cells of Cu₂CdGeS₄(110) on 6 of BaS(100), with [001] along [001], in 122.4 Å² and 232 atoms; the film is strained by +1.8% and −4.7% in the plane and +1.9% along its normal", "values": {"valence_offset_eV": 0.52, "conduction_offset_eV": -0.84, "work_of_separation_J_per_m2": 0.48, "shortest_distance_across_A": 2.53, "interface_dipole_eV": 1.06, "alignment": "straddling (type I), with the lower conduction edge in Cu₂CdGeS₄ and the higher valence edge in Cu₂CdGeS₄"}, "standard_errors": {}, "definitions": {"valence_offset_eV": "The film's valence edge less the substrate's.", "conduction_offset_eV": "The film's conduction edge less the substrate's.", "work_of_separation_J_per_m2": "The energy to part the interface into two relaxed slabs, with the film still strained.", "shortest_distance_across_A": "The shortest distance between an atom of the substrate and one of the film.", "interface_dipole_eV": "How far joining raises the film's levels against the substrate's, from where a common vacuum level puts them."}, "search": ["the learned potential PET-MAD, with D3's dispersion, relaxed 32 placings, and has a work of separation of 0.51 J/m² for this one", "BaS ends, before relaxing and in one cell of its face, in BaS, BaS at 3.2 Å", "Cu₂CdGeS₄ ends, before relaxing and in one cell of its face, in CdS, CuS at 0.4 Å, CuS at 1.3 Å, GeS at 1.7 Å"], "other_endings": [], "bonding": "shortest distance across 2.53 Å (Cd–S, the film's atom first); contacts within 1.17 times their covalent radii and 0.7 Å of both atoms' shortest: Cd–S 1.6 per nm² at 2.53–2.58 Å, S–Ba 4.9 per nm² at 3.19–3.73 Å, Cu–Ba 0.8 per nm² at 3.60 Å", "structure": {"cell_A": [[4.517, 4.517, 0.0], [-13.551, 13.551, 0.0], [0.0, 0.0, 56.0]], "symbols": "Ba S Ba S Ba S Ba S Ba S Ba S Ba S Ba S Ba S Ba S Ba S Ba S Ba S Ba S Ba S Ba S Ba S Ba S Ba S Ba S Ba S Ba S Ba S Ba S Ba S Ba S Ba S Ba S Ba S Ba S Ba S Ba S Ba S Ba S Ba S Ba S Cd S S Cu Cu S Ge S S Ge S Cu Cu S S Cd Cd S S Cu Cu S Ge S S Ge S Cu Cu S S Cd Cd S S Cu Cu S Ge S S Ge S Cu Cu S S Cd Cd S S Cu Cu S Ge S S Ge S Cu Cu S S Cd Cd S S Cu Cu S Ge S S Ge S Cu Cu S S Cd Cd S S Cu Cu S Ge S S Ge S Cu Cu S S Cd Cd S S Cu Cu S Ge S S Ge S Cu Cu S S Cd Cd S S Cu Cu S Ge S S Ge S Cu Cu S S Cd Cd S S Cu Cu S Ge S S Ge S Cu Cu S S Cd Cd S S Cu Cu S Ge S S Ge S Cu Cu S S Cd", "substrate_atoms": 72, "positions_from_the_learned_potential_A": [[-6.77, 11.29, 6.6], [-9.03, 9.04, 6.61], [-9.03, 9.04, 9.74], [-6.77, 11.3, 9.73], [-6.78, 11.29, 12.95], [-4.52, 13.55, 12.95], [-4.52, 13.55, 16.14], [-6.78, 11.29, 16.14], [-6.79, 11.2, 19.34], [-4.59, 13.51, 19.34], [-4.57, 13.3, 22.57], [-6.91, 11.08, 22.36], [-11.29, 11.29, 6.6], [-9.03, 13.55, 6.61], [-9.03, 13.56, 9.74], [-11.29, 11.3, 9.73], [-6.78, 15.81, 12.95], [-9.03, 13.55, 12.95], [-9.03, 13.55, 16.14], [-6.78, 15.81, 16.14], [-11.27, 11.29, 19.33], [-9.02, 13.56, 19.31], [-8.98, 13.52, 22.43], [-11.17, 11.27, 22.48], [-2.26, 6.78, 6.6], [-4.51, 4.52, 6.61], [-4.51, 4.52, 9.74], [-2.26, 6.78, 9.73], [-2.26, 6.78, 12.95], [-0.0, 9.03, 12.95], [-0.0, 9.03, 16.14], [-2.26, 6.78, 16.14], [-2.3, 6.79, 19.32], [0.0, 9.01, 19.29], [-0.22, 9.13, 22.39], [-2.34, 6.78, 22.33], [-6.77, 6.78, 6.6], [-4.51, 9.04, 6.61], [-4.51, 9.04, 9.74], [-6.77, 6.78, 9.73], [-2.26, 11.29, 12.95], [-4.52, 9.03, 12.95], [-4.52, 9.03, 16.14], [-2.26, 11.29, 16.14], [-2.31, 11.28, 19.33], [-4.55, 9.0, 19.35], [-4.61, 8.96, 22.78], [-2.37, 11.24, 22.43], [-11.29, 15.81, 6.6], [-13.55, 13.55, 6.61], [0.0, 0.0, 9.74], [2.26, 2.26, 9.73], [2.26, 2.26, 12.95], [0.0, 0.0, 12.95], [0.0, 0.0, 16.14], [2.26, 2.26, 16.14], [2.29, 2.29, 19.39], [0.03, 0.05, 19.48], [-13.44, 13.6, 22.81], [-11.19, 15.87, 22.47], [-2.26, 2.26, 6.6], [0.0, 4.52, 6.61], [0.0, 4.52, 9.74], [-2.26, 2.26, 9.73], [2.26, 6.78, 12.95], [-0.0, 4.52, 12.95], [-0.0, 4.52, 16.14], [2.26, 6.78, 16.14], [-2.21, 2.31, 19.38], [0.06, 4.57, 19.37], [0.14, 4.65, 22.58], [-2.14, 2.52, 22.66], [-4.24, 9.06, 48.79], [-6.15, 7.64, 49.4], [-1.85, 8.43, 48.8], [-5.33, 5.83, 48.38], [-6.77, 11.55, 47.47], [-8.34, 10.19, 48.15], [-7.47, 8.24, 47.68], [-4.57, 11.17, 47.53], [-3.63, 5.82, 46.97], [-2.11, 7.47, 46.81], [-6.85, 13.48, 46.4], [-9.66, 10.52, 46.35], [-4.67, 9.88, 45.64], [-6.39, 8.38, 45.68], [-2.68, 8.85, 45.14], [-5.39, 6.11, 45.14], [-7.07, 12.28, 44.21], [-8.85, 10.5, 44.24], [-4.78, 11.31, 43.81], [-7.81, 8.52, 43.86], [-2.62, 7.84, 43.09], [-4.24, 6.25, 42.87], [-10.2, 10.99, 42.53], [-7.32, 13.97, 42.38], [-6.52, 8.65, 41.99], [-4.98, 10.28, 41.84], [-2.94, 9.47, 41.5], [-5.88, 6.58, 41.28], [-7.45, 12.67, 40.51], [-9.17, 11.18, 40.55], [-5.46, 11.63, 40.11], [-8.18, 8.9, 40.09], [-3.13, 8.38, 39.21], [-4.92, 6.57, 39.2], [-7.62, 14.15, 38.76], [-10.65, 11.36, 38.8], [-5.46, 10.68, 38.03], [-7.08, 9.09, 37.81], [-6.26, 7.05, 37.47], [-3.38, 10.03, 37.32], [-9.36, 11.49, 36.93], [-7.82, 13.12, 36.78], [-5.78, 12.31, 36.44], [-8.72, 9.42, 36.22], [-3.52, 8.74, 35.45], [-5.23, 7.25, 35.5], [-1.53, 7.69, 35.05], [-4.24, 4.96, 35.03], [-5.97, 11.21, 34.16], [-7.76, 9.41, 34.14], [-3.68, 10.22, 33.7], [-6.72, 7.43, 33.74], [-8.3, 13.52, 32.97], [-9.92, 11.92, 32.75], [-9.1, 9.89, 32.42], [-6.22, 12.87, 32.26], [-5.42, 7.55, 31.87], [-3.88, 9.18, 31.72], [-1.84, 8.37, 31.38], [-4.78, 5.48, 31.16], [-6.36, 11.57, 30.39], [-8.07, 10.09, 30.44], [-4.36, 10.52, 29.97], [-7.06, 7.78, 29.95], [-2.06, 7.28, 29.09], [-3.87, 5.48, 29.07], [-6.48, 12.95, 28.57], [-9.47, 10.15, 28.56], [-4.46, 9.65, 27.85], [-6.0, 7.94, 27.63], [-5.18, 5.87, 27.28], [-2.39, 8.94, 27.18], [-8.45, 10.37, 26.49], [-6.73, 11.89, 26.59], [-4.78, 11.04, 26.03], [-7.98, 8.2, 26.62], [-2.38, 7.25, 25.76], [-4.07, 5.92, 25.34], [-7.25, 13.43, 25.06], [-10.44, 11.04, 24.97], [-11.02, 15.84, 48.79], [0.63, 0.86, 49.4], [-8.63, 15.21, 48.8], [-12.11, 12.61, 48.38], [0.01, 4.77, 47.47], [-1.56, 3.42, 48.15], [-0.69, 1.46, 47.68], [2.2, 4.4, 47.53], [-10.41, 12.59, 46.97], [-8.88, 14.24, 46.81], [-0.07, 6.71, 46.4], [-2.89, 3.74, 46.35], [2.1, 3.1, 45.64], [0.38, 1.6, 45.68], [-9.46, 15.62, 45.14], [-12.16, 12.89, 45.14], [-0.3, 5.5, 44.21], [-2.07, 3.72, 44.24], [2.0, 4.54, 43.81], [-1.04, 1.75, 43.86], [-9.39, 14.61, 43.09], [-11.02, 13.02, 42.87], [-3.42, 4.21, 42.53], [-0.54, 7.19, 42.38], [0.26, 1.87, 41.99], [1.8, 3.5, 41.84], [-9.72, 16.24, 41.5], [-12.65, 13.35, 41.28], [-0.68, 5.9, 40.51], [-2.39, 4.41, 40.55], [1.31, 4.85, 40.11], [-1.4, 2.13, 40.09], [-9.91, 15.15, 39.21], [-11.7, 13.34, 39.2], [-0.84, 7.38, 38.76], [-3.88, 4.59, 38.8], [1.32, 3.9, 38.03], [-0.31, 2.31, 37.81], [-13.04, 13.82, 37.47], [-10.16, 16.81, 37.32], [-2.58, 4.71, 36.93], [-1.04, 6.34, 36.78], [0.99, 5.53, 36.44], [-1.94, 2.64, 36.22], [-10.29, 15.51, 35.45], [-12.01, 14.02, 35.5], [-8.3, 14.47, 35.05], [-11.02, 11.74, 35.03], [0.8, 4.44, 34.16], [-0.98, 2.63, 34.14], [3.1, 3.44, 33.7], [0.06, 0.65, 33.74], [-1.52, 6.74, 32.97], [-3.15, 5.15, 32.75], [-2.33, 3.11, 32.42], [0.56, 6.09, 32.26], [-12.2, 14.33, 31.87], [-10.66, 15.96, 31.72], [-8.62, 15.14, 31.38], [-11.55, 12.26, 31.16], [0.42, 4.8, 30.39], [-1.3, 3.31, 30.44], [2.39, 3.78, 30.04], [-0.38, 1.01, 30.12], [-8.7, 14.01, 29.13], [-10.48, 12.18, 29.11], [0.27, 6.3, 28.69], [-2.79, 3.52, 28.73], [2.41, 2.98, 27.92], [0.85, 1.32, 27.95], [-11.9, 12.86, 27.55], [-9.03, 15.87, 27.4], [-1.4, 3.64, 26.93], [0.21, 5.23, 26.75], [2.14, 4.36, 26.13], [-1.05, 1.44, 26.8], [-9.11, 14.27, 25.91], [-11.1, 13.37, 25.52], [-0.4, 6.54, 25.07], [-2.81, 3.47, 24.93]], "relaxed_positions_A": [[-6.77, 11.29, 6.6], [-9.03, 9.04, 6.61], [-9.03, 9.04, 9.74], [-6.77, 11.3, 9.73], [-6.78, 11.29, 12.95], [-4.52, 13.55, 12.95], [-4.52, 13.55, 16.14], [-6.78, 11.29, 16.14], [-6.81, 11.2, 19.32], [-4.6, 13.5, 19.34], [-4.58, 13.28, 22.52], [-6.94, 11.07, 22.36], [-11.29, 11.29, 6.6], [-9.03, 13.55, 6.61], [-9.03, 13.56, 9.74], [-11.29, 11.3, 9.73], [-6.78, 15.81, 12.95], [-9.03, 13.55, 12.95], [-9.03, 13.55, 16.14], [-6.78, 15.81, 16.14], [-11.28, 11.3, 19.3], [-9.02, 13.57, 19.31], [-8.96, 13.53, 22.4], [-11.15, 11.28, 22.48], [-2.26, 6.78, 6.6], [-4.51, 4.52, 6.61], [-4.51, 4.52, 9.74], [-2.26, 6.78, 9.73], [-2.26, 6.78, 12.95], [0.0, 9.03, 12.95], [0.0, 9.03, 16.14], [-2.26, 6.78, 16.14], [-2.3, 6.78, 19.31], [-0.0, 9.0, 19.29], [-0.23, 9.12, 22.38], [-2.36, 6.76, 22.34], [-6.77, 6.78, 6.6], [-4.51, 9.04, 6.61], [-4.51, 9.04, 9.74], [-6.77, 6.78, 9.73], [-2.26, 11.29, 12.95], [-4.52, 9.03, 12.95], [-4.52, 9.03, 16.14], [-2.26, 11.29, 16.14], [-2.32, 11.27, 19.32], [-4.56, 8.99, 19.36], [-4.64, 8.95, 22.72], [-2.39, 11.22, 22.42], [-11.29, 15.81, 6.6], [-13.55, 13.55, 6.61], [0.0, 0.0, 9.74], [2.26, 2.26, 9.73], [2.26, 2.26, 12.95], [0.0, 0.0, 12.95], [0.0, 0.0, 16.14], [2.26, 2.26, 16.14], [2.29, 2.3, 19.39], [0.03, 0.05, 19.49], [-13.43, 13.61, 22.77], [-11.17, 15.87, 22.48], [-2.26, 2.26, 6.6], [0.0, 4.52, 6.61], [0.0, 4.52, 9.74], [-2.26, 2.26, 9.73], [2.26, 6.78, 12.95], [0.0, 4.52, 12.95], [0.0, 4.52, 16.14], [2.26, 6.78, 16.14], [-2.21, 2.32, 19.35], [0.06, 4.57, 19.38], [0.15, 4.65, 22.56], [-2.12, 2.51, 22.66], [-4.23, 9.05, 48.82], [-6.14, 7.63, 49.43], [-1.84, 8.42, 48.83], [-5.32, 5.82, 48.4], [-6.76, 11.54, 47.5], [-8.32, 10.18, 48.18], [-7.46, 8.23, 47.71], [-4.56, 11.16, 47.56], [-3.62, 5.81, 46.99], [-2.1, 7.46, 46.84], [-6.84, 13.47, 46.43], [-9.65, 10.51, 46.38], [-4.66, 9.87, 45.67], [-6.38, 8.37, 45.71], [-2.67, 8.84, 45.17], [-5.38, 6.1, 45.17], [-7.06, 12.27, 44.24], [-8.84, 10.49, 44.27], [-4.77, 11.3, 43.84], [-7.8, 8.51, 43.89], [-2.61, 7.83, 43.12], [-4.23, 6.24, 42.9], [-10.19, 10.98, 42.56], [-7.31, 13.96, 42.41], [-6.51, 8.64, 42.02], [-4.97, 10.27, 41.86], [-2.93, 9.46, 41.53], [-5.87, 6.57, 41.31], [-7.44, 12.66, 40.54], [-9.16, 11.17, 40.58], [-5.45, 11.62, 40.14], [-8.17, 8.89, 40.12], [-3.12, 8.37, 39.24], [-4.91, 6.56, 39.23], [-7.61, 14.14, 38.78], [-10.64, 11.35, 38.83], [-5.45, 10.67, 38.06], [-7.07, 9.08, 37.84], [-6.25, 7.04, 37.5], [-3.37, 10.02, 37.35], [-9.35, 11.48, 36.96], [-7.81, 13.11, 36.81], [-5.77, 12.3, 36.47], [-8.71, 9.41, 36.25], [-3.51, 8.73, 35.48], [-5.22, 7.24, 35.52], [-1.52, 7.68, 35.08], [-4.23, 4.95, 35.06], [-5.96, 11.2, 34.18], [-7.75, 9.4, 34.17], [-3.67, 10.21, 33.73], [-6.71, 7.42, 33.77], [-8.29, 13.51, 33.0], [-9.91, 11.91, 32.78], [-9.09, 9.88, 32.44], [-6.21, 12.86, 32.29], [-5.41, 7.54, 31.9], [-3.87, 9.17, 31.75], [-1.83, 8.36, 31.41], [-4.77, 5.47, 31.19], [-6.34, 11.56, 30.42], [-8.06, 10.08, 30.47], [-4.36, 10.51, 30.0], [-7.05, 7.77, 29.97], [-2.07, 7.27, 29.11], [-3.86, 5.47, 29.09], [-6.49, 12.96, 28.61], [-9.47, 10.13, 28.57], [-4.45, 9.65, 27.87], [-5.98, 7.94, 27.65], [-5.16, 5.86, 27.29], [-2.37, 8.93, 27.21], [-8.43, 10.41, 26.54], [-6.72, 11.93, 26.6], [-4.77, 11.07, 26.08], [-7.97, 8.24, 26.67], [-2.39, 7.27, 25.78], [-4.06, 5.9, 25.35], [-7.22, 13.47, 25.07], [-10.35, 11.06, 24.92], [-11.01, 15.83, 48.82], [0.64, 0.85, 49.43], [-8.62, 15.2, 48.83], [-12.1, 12.6, 48.4], [0.02, 4.76, 47.5], [-1.55, 3.41, 48.18], [-0.68, 1.45, 47.71], [2.21, 4.39, 47.56], [-10.4, 12.58, 46.99], [-8.87, 14.23, 46.84], [-0.06, 6.7, 46.43], [-2.88, 3.73, 46.38], [2.11, 3.09, 45.67], [0.39, 1.59, 45.71], [-9.45, 15.61, 45.17], [-12.15, 12.88, 45.17], [-0.29, 5.49, 44.24], [-2.06, 3.71, 44.27], [2.01, 4.53, 43.84], [-1.03, 1.74, 43.89], [-9.38, 14.61, 43.12], [-11.01, 13.01, 42.9], [-3.41, 4.2, 42.56], [-0.53, 7.18, 42.41], [0.27, 1.86, 42.02], [1.81, 3.49, 41.86], [-9.71, 16.23, 41.53], [-12.64, 13.34, 41.31], [-0.67, 5.89, 40.54], [-2.38, 4.4, 40.58], [1.32, 4.84, 40.14], [-1.39, 2.12, 40.12], [-9.9, 15.14, 39.24], [-11.69, 13.33, 39.23], [-0.83, 7.37, 38.78], [-3.87, 4.58, 38.83], [1.33, 3.89, 38.06], [-0.3, 2.3, 37.84], [-13.03, 13.82, 37.5], [-10.15, 16.8, 37.35], [-2.57, 4.7, 36.96], [-1.03, 6.33, 36.81], [1.01, 5.52, 36.47], [-1.93, 2.63, 36.25], [-10.28, 15.5, 35.48], [-12.0, 14.01, 35.52], [-8.29, 14.46, 35.08], [-11.01, 11.73, 35.06], [0.81, 4.43, 34.18], [-0.97, 2.62, 34.17], [3.11, 3.43, 33.73], [0.07, 0.64, 33.77], [-1.51, 6.73, 33.0], [-3.13, 5.14, 32.78], [-2.32, 3.1, 32.44], [0.57, 6.08, 32.29], [-12.19, 14.32, 31.9], [-10.65, 15.95, 31.75], [-8.61, 15.14, 31.41], [-11.54, 12.25, 31.19], [0.43, 4.79, 30.42], [-1.29, 3.3, 30.47], [2.39, 3.76, 30.07], [-0.38, 1.0, 30.15], [-8.72, 14.0, 29.16], [-10.49, 12.17, 29.14], [0.26, 6.3, 28.73], [-2.79, 3.5, 28.75], [2.41, 2.95, 27.94], [0.84, 1.31, 27.98], [-11.9, 12.85, 27.56], [-9.03, 15.85, 27.42], [-1.41, 3.67, 26.95], [0.2, 5.26, 26.76], [2.13, 4.38, 26.19], [-1.06, 1.48, 26.85], [-9.11, 14.25, 25.93], [-11.09, 13.35, 25.54], [-0.41, 6.56, 25.09], [-2.78, 3.47, 24.91]], "largest_force_eV_per_A": 0.031}, "run_times": ["structure search with the learned potential PET-MAD and D3 (232 atoms): 547 s on 16 vCPUs (AMD EPYC).", "r²SCAN+rVV10 potentials and edges of a bulk crystal in our DFT code, 2 runs (2 to 16 atoms): 5 to 12 s each on 16 vCPUs (AMD EPYC).", "HSE06 band edges of a bulk crystal in our DFT code, 2 runs (2 to 16 atoms): 8 to 14 s each on 16 vCPUs (AMD EPYC).", "r²SCAN+rVV10 relaxation of a slab in our DFT code (232 atoms): 1,279 s on 60 vCPUs (AMD EPYC).", "r²SCAN+rVV10 single point of a slab in our DFT code (232 atoms): 406 s on 60 vCPUs (Intel Xeon).", "r²SCAN+rVV10 relaxation of a slab in our DFT code, 2 runs (72 to 160 atoms): 51 to 483 s each on 16 vCPUs (AMD EPYC).", "r²SCAN+rVV10 single point of a slab in our DFT code, 2 runs (72 to 160 atoms): 82 to 219 s each on 16 vCPUs (AMD EPYC)."]}